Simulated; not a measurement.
{"material": "I4₁md TaAs(001) on P2₁3 RuGe(100)", "family": "metals on semiconductors and insulators", "design": {"substrate": "RuGe", "film": "TaAs", "fit": 1}, "method": "One abrupt interface between two stoichiometric slabs in vacuum, at 0 K, with the film strained to the substrate. The bulk runs that line the slabs up are on that build too, but HSE06's edges are from an earlier one, and keep the places that they have there against the middle of r²SCAN+rVV10's gap. Indices are on the axes of each space group's standard setting. Each crystal was relaxed beforehand in r²SCAN+rVV10 in VASP. The learned potential PET-MAD ranked its faces and endings, and with D3 chose the arrangement, and but for magnetic metals and some other magnets set the film's thinning and inner displacements and each slab's far face, which DFT holds as they are. On earlier builds of our DFT code (PAW, 480 eV, dipole correction), r²SCAN+rVV10 first relaxed up to 6 Å on each side of the interface, and the same atoms of each slab alone, for up to three pairs of endings. The reported pair is the one that then had the highest work of separation less the cost of its two cuts, which is the potential's less what the bare slabs gain in DFT. The (001) of TaAs is cut with its metal outermost. Wherever its bare slab's outer plane isn't yet wholly of As, the method starts that slab again with its outer bilayer slid and turned over, so that each Ta lies over an atom of As in the next bilayer, and each As over one of Ta. The film is then joined to the substrate again. PET-MAD, with D3, tries 48 placings of the two relaxed slabs as rigid bodies, and r²SCAN+rVV10 relaxes the best. That cell ends 0.43 J/m² above the first, so the first is reported. In the reported joined cell, TaAs's outer plane is still wholly of Ta. The other bare slab is the search's own, and may not be its lowest. Band edges are those of the unstrained bulk crystals in HSE06, plus any spin–orbit shift, lined up by the atoms' potentials in each slab's middle, and followed to the interface along any field there. The spin–orbit shifts of RuGe are HSE06's own, on that build. They're how far the whole zone's edges move, against the mean potential, when the coupling is turned on.", "check_against_measurements": {"summary": "The barriers were compared with published measurements on 249 pairs, whatever face was measured and with a pair's two barriers related by its measured gap, and were 0.45 eV off for electrons and 0.53 for holes (root mean square), with the largest misses on wide gaps. Their differences between two substrates under one metal beat predicting none, though for electrons only narrowly without the gaps of over 5 eV, but those between two metals on one substrate didn't: they were 0.44 eV off against 0.38, though 70% of those measured at 0.2 eV or more had the right sign. The works were compared with those of 62 pairs, mostly from liquid drops on ceramics or glass and then raised by 28% (the median by which the solid metals' calculated surface energies exceed their liquids' measured surface tensions), and were 0.76 J/m² too high on average, most of all on nitrides, SiC and diamond, and their differences were worse than predicting none (1.04 against 0.54 J/m²). The dipole is unchecked. Where two metals' barriers were calculated to differ by 0.65 eV or more, the measured difference was typically a third of that, so a ranking of metals is the calculation's, and may not hold in real contacts. The 25 electron barriers that were calculated at 0.6 eV or less, with 1.5 eV or more for holes, were 0.5 eV too low on average. About a fifth of the library was added after this comparison: most of its magnets, ordered alloys and semimetals, every crystal of over 24 atoms, and those with Pr, Nd or a noble gas. Eleven electron barriers with those metals, seven of them Cr's, were then 0.77 eV off, or 0.43 without Cr on BN, which was 2.2 eV too low. Three more were stopped unfinished.", "properties": {"electron barrier": {"bar": "missed, with an error in a change of substrate of 0.63 eV, against a bar of 0.40 and 1.31 for predicting no change", "least_change_taken_as_resolved": "0.65 eV"}, "hole barrier": {"bar": "missed, with an error in a change of substrate of 0.80 eV, against a bar of 0.40 and 1.71 for predicting no change", "least_change_taken_as_resolved": "0.8 eV"}}, "failed": {"a barrier's change between two metals on one substrate": "an error of 0.44 eV, against a bar of 0.40 and 0.38 for predicting no change", "work of separation": "an error in a change of 1.04 J/m², against a bar of 0.45 and 0.54 for predicting no change"}}, "known_limit": "Against measurements of liquid metals on crystals with a gap, this method's works of separation did worse than predicting no change. They are those of ideal, clean faces, and can be many times the measured ones, above all on diamond, SiC and nitrides.", "warnings": ["Nothing tests how far the two crystals would react in time, or whether this interface could be grown. Other faces, endings or oxygen contents can give very different values."], "caution": "Some of these results are doubtful; see the notes after them.", "substrate": {"formula": "RuGe", "space_group": "P2_13", "lattice_lengths_A": [4.843, 4.843, 4.843], "face": "(100)", "cells_in_the_ending": 1, "outer_planes_before_relaxing": "RuGe, RuGe at 1.1 Å, RuGe at 2.5 Å", "on_the_relaxed_bare_face": "each element's outermost atom lies at a depth of 0.0 Å for Ge and 0.1 Å for Ru", "hse06_gap_eV": 0.51, "r2scan_rvv10_gap_without_spin_orbit_coupling_eV": 0.19, "spin_orbit_coupling_included": true, "bare_ionisation_energy_eV": 4.88, "bare_electron_affinity_eV": 4.37}, "film": {"formula": "TaAs", "space_group": "I4_1md", "lattice_lengths_A": [3.437, 3.437, 11.67], "face": "(001)", "cells_in_the_ending": 1, "outer_planes_before_relaxing": "Ta, As at 1.0 Å, Ta at 2.9 Å", "on_the_relaxed_bare_face": "each element's outermost atom lies at a depth of 0.0 Å for As and 1.1 Å for Ta", "note": "The lattice lengths are the unstrained crystal's, and the bare levels the strained film's.", "bare_work_function_eV": 4.32}, "fit": "2 cells of TaAs(001) on 1 of RuGe(100), with [110] along [010], in 23.5 Å² and 56 atoms; the film is strained by −0.4% and −0.4% in the plane and +0.5% along its normal", "values": {"electron_barrier_eV": 0.31, "hole_barrier_eV": 0.2, "work_of_separation_J_per_m2": 2.57, "shortest_distance_across_A": 2.57, "interface_dipole_eV": -0.36}, "standard_errors": {"electron_barrier_eV": 0.2, "hole_barrier_eV": 0.2, "interface_dipole_eV": 0.2}, "definitions": {"electron_barrier_eV": "The substrate's conduction edge less the Fermi level.", "hole_barrier_eV": "The Fermi level less the substrate's valence edge.", "work_of_separation_J_per_m2": "The energy to part the interface into two relaxed slabs, with the film still strained.", "shortest_distance_across_A": "The shortest distance between an atom of the substrate and one of the film.", "interface_dipole_eV": "How far joining raises the film's levels against the substrate's, from where a common vacuum level puts them.", "standard_errors": "Rough allowances for tied endings, a field in a slab, charge in r²SCAN's bands or a semimetal's gap on the k-mesh. They aren't statistical, and leave out the method's own error."}, "search": ["the learned potential PET-MAD, with D3's dispersion, relaxed 32 placings, and has a work of separation of 5.09 J/m² for this one, against its own bare slabs", "RuGe ends, before relaxing and in one cell of its face, in RuGe, RuGe at 1.1 Å, RuGe at 2.5 Å", "TaAs ends, before relaxing and in one cell of its face, in Ta, As at 1.0 Å, Ta at 2.9 Å"], "other_endings": [], "bonding": "shortest distance across 2.57 Å (Ta–Ge, the film's atom first); contacts within 1.17 times their covalent radii and 0.7 Å of both atoms' shortest: Ta–Ge 12.8 per nm² at 2.57–2.80 Å, Ta–Ru 21.3 per nm² at 2.60–3.32 Å, As–Ru 4.3 per nm² at 2.64 Å", "structure": {"cell_A": [[4.843, 0.0, 0.0], [0.0, 4.843, 0.0], [0.0, 0.0, 48.0]], "symbols": "Ru Ge Ge Ru Ru Ge Ge Ru Ru Ge Ge Ru Ru Ge Ge Ru Ru Ge Ge Ru Ru Ge Ge Ru Ru Ge Ge Ru Ru Ge Ge Ru Ru Ge Ge Ru Ru Ge Ge Ru As Ta As Ta As Ta As Ta As Ta As Ta As Ta As Ta", "substrate_atoms": 40, "positions_from_the_learned_potential_A": [[1.58, 0.74, 7.05], [0.85, 3.15, 6.95], [3.99, 0.75, 7.68], [3.17, 3.1, 7.94], [0.63, 4.19, 9.26], [1.65, 1.68, 9.34], [3.21, 4.06, 10.2], [4.23, 1.8, 10.36], [1.81, 0.63, 11.6], [0.79, 3.21, 11.78], [4.05, 0.79, 12.62], [3.04, 3.04, 12.79], [0.62, 4.22, 14.03], [1.63, 1.63, 14.2], [3.21, 4.05, 15.04], [4.22, 1.8, 15.21], [1.8, 0.62, 16.45], [0.79, 3.21, 16.62], [4.05, 0.79, 17.46], [3.04, 3.04, 17.63], [0.62, 4.22, 18.87], [1.63, 1.63, 19.04], [3.21, 4.05, 19.88], [4.22, 1.8, 20.05], [1.8, 0.62, 21.29], [0.79, 3.21, 21.46], [4.05, 0.79, 22.3], [3.04, 3.04, 22.47], [0.62, 4.22, 23.72], [1.63, 1.63, 23.89], [3.2, 4.06, 24.72], [4.22, 1.8, 24.89], [1.81, 0.61, 26.15], [0.77, 3.21, 26.3], [4.11, 0.8, 27.15], [3.03, 3.05, 27.24], [0.68, 4.21, 28.63], [1.67, 1.66, 28.8], [3.06, 4.26, 29.35], [4.17, 1.85, 29.69], [3.1, 3.63, 41.05], [3.1, 1.21, 40.08], [1.89, 2.42, 38.08], [1.89, 0.0, 37.09], [0.67, 3.64, 35.13], [0.67, 1.22, 34.2], [2.02, 0.18, 32.28], [1.84, 2.67, 31.32], [0.67, 1.21, 41.05], [0.68, 3.63, 40.08], [4.31, 4.84, 38.08], [4.31, 2.42, 37.09], [3.09, 1.21, 35.16], [3.1, 3.64, 34.18], [4.28, 2.33, 32.25], [4.48, 4.72, 31.43]], "relaxed_positions_A": [[1.58, 0.74, 7.05], [0.85, 3.15, 6.95], [3.99, 0.75, 7.68], [3.17, 3.1, 7.94], [0.63, 4.19, 9.26], [1.65, 1.68, 9.34], [3.21, 4.06, 10.2], [4.23, 1.8, 10.36], [1.81, 0.63, 11.6], [0.79, 3.21, 11.78], [4.05, 0.79, 12.62], [3.04, 3.04, 12.79], [0.62, 4.22, 14.03], [1.63, 1.63, 14.2], [3.21, 4.05, 15.04], [4.22, 1.8, 15.21], [1.8, 0.62, 16.45], [0.79, 3.21, 16.62], [4.05, 0.79, 17.46], [3.04, 3.04, 17.63], [0.62, 4.22, 18.87], [1.63, 1.63, 19.04], [3.21, 4.05, 19.88], [4.22, 1.8, 20.05], [1.8, 0.62, 21.29], [0.79, 3.21, 21.46], [4.05, 0.79, 22.3], [3.04, 3.04, 22.47], [0.62, 4.22, 23.72], [1.63, 1.63, 23.89], [3.21, 4.05, 24.71], [4.23, 1.8, 24.88], [1.81, 0.62, 26.13], [0.77, 3.21, 26.32], [4.1, 0.79, 27.13], [3.04, 3.03, 27.24], [0.69, 4.23, 28.6], [1.67, 1.67, 28.8], [3.07, 4.23, 29.36], [4.18, 1.85, 29.72], [3.07, 3.69, 41.17], [3.07, 1.26, 40.2], [1.86, 2.48, 38.2], [1.86, 0.06, 37.21], [0.65, 3.69, 35.25], [0.64, 1.27, 34.28], [1.97, 0.19, 32.35], [1.8, 2.68, 31.32], [0.65, 1.26, 41.17], [0.65, 3.68, 40.2], [4.28, 4.9, 38.2], [4.28, 2.48, 37.21], [3.07, 1.27, 35.27], [3.07, 3.69, 34.28], [4.23, 2.38, 32.31], [4.42, 4.79, 31.48]], "largest_force_eV_per_A": 0.028}, "notes_on_the_results": {"warnings": ["Alone, the slab of RuGe has states deep in its gap, as a face that isn't fully reconstructed does. Its bare levels, the dipole and the work may therefore be far from a real surface's, and so may the line-up where the crystals hardly bond.", "The Fermi level has reached r²SCAN's own valence band, whose carriers hold it back, so the barriers are less sure. The edges are read just behind the relaxed atoms.", "TaAs has few states at its Fermi level, which its faces, strain or doping can therefore move, and it's calculated without spin–orbit coupling.", "Alone, the slab of TaAs has rearranged, moving an atom of Ta by 2.1 Å. Its bare levels are that slab's, and the work is measured against it.", "The new slab is one more start, and not a search of the face's reconstructions, and the second joined cell is one more placing. A lower joined cell would have a higher work, and could have another line-up and dipole. The comparison with measurements had each search's own bare slabs and joined cell, so it doesn't test a work that is found this way.", "The comparison with measurements had no search of the whole zone, and took every spin–orbit shift from r²SCAN, so it doesn't test how the edges of RuGe are found here."]}, "run_times": ["structure search with the learned potential PET-MAD and D3 (56 atoms): 148 s on 16 vCPUs (AMD EPYC).", "r²SCAN+rVV10 potentials and edges of a bulk crystal in our DFT code (8 atoms): 8 s on 16 vCPUs (AMD EPYC).", "HSE06 band edges of a bulk crystal in our DFT code (8 atoms): 30 s on 16 vCPUs (Intel Xeon).", "r²SCAN+rVV10 relaxation of a slab in our DFT code, 3 runs (16 to 56 atoms): 57 to 159 s each on 16 vCPUs (AMD EPYC, Intel Xeon).", "r²SCAN+rVV10 single point of a slab in our DFT code (56 atoms): 225 s on 60 vCPUs (Intel Xeon).", "r²SCAN+rVV10 single point of a slab in our DFT code, 2 runs (16 to 40 atoms): 95 to 268 s each on 16 vCPUs (Intel Xeon).", "r²SCAN+rVV10 single point of a slab in our DFT code, 2 runs (56 atoms): 106 to 263 s each on 32 vCPUs (AMD EPYC, Intel Xeon).", "r²SCAN+rVV10 single point of a slab in our DFT code (40 atoms): 139 s on 16 vCPUs (AMD EPYC).", "r²SCAN+rVV10 single point of a slab in our DFT code, 2 runs (16 atoms): 48 to 57 s each on 8 vCPUs (AMD EPYC).", "potentials and band edges of a bulk crystal in our DFT code, in r²SCAN+rVV10 (8 atoms): 5 s on 16 vCPUs (AMD EPYC).", "r²SCAN+rVV10 relaxation of a slab in our DFT code (16 atoms): 37 s on 8 vCPUs (AMD EPYC).", "search of a film's placings with the learned potential PET-MAD and D3 (56 atoms): 55 s on 16 vCPUs (AMD EPYC).", "r²SCAN+rVV10 relaxation of a slab in our DFT code (56 atoms): 221 s on 16 vCPUs (AMD EPYC).", "HSE06 band edges of RuGe, at listed points and over the zone, in our DFT code (8 atoms): 21 s on 16 vCPUs (AMD EPYC).", "HSE06 band edges of RuGe over the zone, without and with spin–orbit coupling, each started from r²SCAN, in our DFT code (8 atoms): 80 s on 16 vCPUs (Intel Xeon)."]}